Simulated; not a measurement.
{"formula": "Y6NiSi2S14", "space_group": "P3", "property": "a calculation that gave no result", "of": {"calculation": "a switching path"}, "method": {"name": "a switching path, for the crystal as relaxed in r²SCAN", "program": "The DFT code for the ground state"}, "notes": ["The remaining notes are on the crystal's structure and ground state.", "r²SCAN can choose the wrong magnetic order, or give one to a crystal that really has none."], "caution": "Some of these results are doubtful; see the notes after them.", "structure": {"cell": {"a": 9.803, "c": 5.69}, "sites": [["Y", "3d", 0.1309, 0.3555, 0], ["Y", "3d", 0.3572, 0.2266, 0.4992], ["Ni", "1a", 0, 0, 0.2883], ["Si", "1b", "1/3", "2/3", 0.41], ["Si", "1c", "2/3", "1/3", 0.9167], ["S", "1b", "1/3", "2/3", 0.7787], ["S", "1c", "2/3", "1/3", 0.285], ["S", "3d", 0.0898, 0.2456, 0.5212], ["S", "3d", 0.1052, 0.5818, 0.2625], ["S", "3d", 0.2426, 0.1508, 0.0491], ["S", "3d", 0.5222, 0.1053, 0.769]], "relaxed_in": "r²SCAN", "starting_structure": "a guess, made by putting other elements into another crystal's structure, and relaxing or resizing it with learned potentials"}, "ground_state": {"method": "r²SCAN", "program": "dft", "energy_above_hull_meV_per_atom": 0, "magnetic_order": "ferromagnetic", "kind_of_order_is_decided_in_this_method": false}, "notes_on_the_results": {"notes": ["Those differ slightly, which adds to the error of any difference between the runs, and can by itself fail a check.", "The polarisation would be the change from a reference, a non-polar structure halfway to the reversed crystal, and each near one that DFT was given couldn't be relaxed, or changed too far as it relaxed. The search went on to far references, which take a large shear, or a shift of over 1.2 Å for some atom or 0.56 Å as a root mean square. Their paths' values are printed only for comparison, since a real crystal may well not switch by so long a route. A far one, in space group P-3, lies 187 meV per atom above the crystal. Its unrelaxed path's barrier is 265 meV per atom, and it carries 49.8 μC/cm². A far one, in space group P321, lies 229 meV per atom above the crystal. It gives no polarisation, since its moments aren't the crystal's. Of six far references that were found, DFT was given only the two that a learned potential, PET-OMat, chose after relaxing each itself. No value here is the potential's.", "The remaining notes are on the crystal's structure and ground state.", "The magnetic order is undecided, since the lowest states are too close to rank with confidence.", "The gap depends on the order: in r²SCAN and on the same k-points, another state, with opposed spins and no net moment, has a gap that is 0.06 eV wider.", "Without a U, the gap in r²SCAN of a compound with moments on an open d shell can be several times too narrow."]}, "run_times": {"this_calculation": ["r²SCAN relaxation, 4 runs (23 atoms, spin-polarised): from 18 s (36 k-points, 2 steps) to 64 s (24 k-points, 18 steps) on 16 vCPUs (AMD EPYC), summing to 2.3 min.", "r²SCAN single point, 3 runs (23 atoms, spin-polarised): from 21 s (112 k-points) to 36 s (96 k-points) on 16 vCPUs (AMD EPYC), summing to 79 s.", "The learned potential PET-OMat, screening of polarisation-switching paths (23 atoms, 6 paths): 17 s on 4 vCPUs (Intel Xeon).", "r²SCAN relaxation, 2 runs (23 atoms, 36 k-points, spin-polarised, 20 steps): 9.5 to 9.8 min each on 16 vCPUs (AMD EPYC).", "r²SCAN single point with band energies, 7 runs (23 atoms, 112 k-points, spin-polarised): from 25 s (bands at 11 k-points) to 57 s (bands at 42 k-points) on 16 vCPUs (AMD EPYC), summing to 4.0 min.", "r²SCAN single point with Berry-phase polarisation, 11 runs (23 atoms, 45 k-points, spin-polarised): 13 to 18 s each on 16 vCPUs (AMD EPYC), summing to 3.0 min.", "Together these used 8.0 vCPU-hours."]}}